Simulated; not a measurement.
{"formula": "Sr2WN3", "space_group": "P-1", "property": "effective masses", "method": {"name": "r²SCAN without spin–orbit coupling or phonons, as the bare bands' conductivity masses, averaged over each edge's carriers at 300 K", "program": "The DFT code and BoltzTraP2 26.3.1", "known_error": "We have no test on bands as narrow as its holes', whose masses depend strongly on the functional, and whose real carriers often hop as small polarons, while in our tests the electrons' masses of 12 semiconductors were 8% off HSE06's."}, "notes": ["A carrier's mass is the harmonic mean over directions.", "The distance to the next band is the least at one k-point, among the states within 0.1 eV of the edge.", "Coordinates of k are in the reciprocal axes of the conventional cell.", "The remaining notes are on the crystal's structure and ground state.", "The gap in r²SCAN is typically 20 to 30% too narrow, by our tests."], "structure": {"cell": {"a": 5.939, "b": 6.154, "c": 6.884, "alpha": 72.69, "beta": 68.51, "gamma": 63.92}, "sites": [["Sr", "2i", 0.0822, 0.1923, 0.1815], ["Sr", "2i", 0.3457, 0.5648, 0.2892], ["W", "2i", 0.3482, 0.0629, 0.6935], ["N", "2i", 0.0988, 0.3662, 0.7548], ["N", "2i", 0.3129, 0.9036, 0.4917], ["N", "2i", 0.4106, 0.829, 0.9239]], "relaxed_in": "r²SCAN", "starting_structure": "a guess, made by putting other elements into another crystal's structure, and relaxing or resizing it with learned potentials"}, "values": {"electron_mass_mₑ": 0.78, "electron_masses_by_direction_mₑ": {"at 18° from [011]": 0.63, "at 29° from a": 0.84, "at 13° from [1−11]": 0.96}, "electron_density_of_states_mass_mₑ": 1.2, "effective_density_of_conduction_states_at_300_K_per_cm3": 3.4e+19, "conduction_bottom_at": "near k = (0.04, −0.29, 0.19)", "distance_to_the_next_conduction_band_eV": 0.61, "hole_mass_mₑ": 4.9, "hole_masses_by_direction_mₑ": {"at 29° from a": 2.5, "at 11° from [1−11]": 7.0, "at 24° from [1−1−1]": 16}, "hole_density_of_states_mass_mₑ": 8.1, "effective_density_of_valence_states_at_300_K_per_cm3": 5.8e+20, "valence_top_at": "near k = (0, 0.24, −0.39)", "distance_to_the_next_valence_band_eV": 1.58}, "ground_state": {"method": "r²SCAN", "program": "dft", "energy_above_hull_meV_per_atom": 31, "magnetic_order": "none"}, "run_times": {"this_property": ["r²SCAN single point with band energies, 5 runs (12 atoms, 48 k-points): from 10 s (bands at 148 k-points) to 17 s (bands at 248 k-points) on 16 vCPUs (AMD EPYC), summing to 62 s.", "r²SCAN single point with band energies (12 atoms, 48 k-points, bands at 2 k-points): 11 s on 4 vCPUs (AMD EPYC).", "BoltzTraP2, band interpolation and Boltzmann transport (12 atoms, 3 bands, 649 irreducible k-points): 13 s on 4 vCPUs (AMD EPYC).", "Together these used 18 vCPU-minutes."]}}